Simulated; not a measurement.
{"formula": "Ba2Pd5Si4", "space_group": "Cmce", "property": "Bader charges", "method": {"name": "r²SCAN, with Bader's analysis of the density", "program": "our DFT code", "known_error": "In our tests on over 100 crystals, our DFT code's and VASP's mean charges of an element differed by 0.01 e in the median, and by about 0.3 e at most, in perchlorates, where our DFT code's match a calculation with all the electrons."}, "notes": ["Sites are numbered by element in the order of the structure's list, and are given only where an element's atoms differ by 0.05 e or more.", "A Bader charge is not an oxidation state: in a salt it's usually smaller, and in an alloy it also counts how the atoms share the space.", "Our own script averages the atoms' charges, and gives any maximum of the density on a bond between two like atoms of a non-metal or metalloid to those atoms.", "Electrons between the atoms, as in an electride, count as an atom's unless the density has a maximum there."], "values": {"mean_charges_e": {"Ba": 1.3, "Pd": -0.74, "Si": 0.27}, "charges_of_unlike_sites_e": {"Pd1": -0.57, "Pd2": -0.79, "Pd3": -0.76}, "mean_basin_volumes_Å3": {"Ba": 25.8, "Pd": 20.6, "Si": 16.5}}, "structure": {"cell": {"a": 11.027, "b": 13.892, "c": 5.76}, "sites": [["Ba", "8f", 0, 0.1444, 0.4636], ["Pd", "4a", 0, 0, 0], ["Pd", "8e", 0.25, 0.0251, 0.25], ["Pd", "8e", 0.25, 0.2283, 0.25], ["Si", "16g", 0.1765, 0.1226, 0.9364]], "relaxed_in": "r²SCAN", "starting_structure": "a guess, made by putting other elements into another crystal's structure, and relaxing or resizing it with learned potentials"}, "ground_state": {"method": "r²SCAN", "program": "our DFT code", "energy_above_hull_meV_per_atom": 0, "magnetic_order": "none"}, "run_times": {"this_property": ["Our DFT code, r²SCAN single point with Bader charges (22 atoms, 224 k-points): 26 s on 16 vCPUs (AMD EPYC)."]}}